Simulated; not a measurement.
{"formula": "Y2SiO4S", "space_group": "Pbcm", "property": "orbital make-up of the electronic states", "method": {"name": "r²SCAN, with Löwdin's projections of the states", "program": "our DFT code", "known_error": "In our tests on 61 crystals, our DFT code and VASP agreed within 0.05 eV on a centre and 1 point on a share nine times in ten, but another choice of orbitals often changes a share by 10 to 60% of itself, and typically moves a centre by 0.1 eV, or by 0.3 for an early metal's d and 0.7 for a metal's p."}, "notes": ["Our DFT code projects the states on free atoms' orbitals, made orthogonal by Löwdin's method, and our own script averages over energy, so counts and shares are approximate.", "A shell's centre is the mean energy of the middle 80% of its filled states, over all its element's atoms, and its marks are the means around their 10% and 90% points. Its count includes its share of the bonds, so a formally empty shell has one too.", "What a shell has below the lowest energy that is counted, as in the 2s bands of N, O and F, is left out, so its count can be short.", "Energies are from the valence-band top, and states are counted down to −12 eV. A shell may have gaps between its marks, so its centre is a mean and needn't be a level. Weight in a distant band can pull a mark far out, and the centre too.", "The shares of the highest filled and the lowest empty state are means over any states that are degenerate with them. Those within 0.3 eV can differ, since a flatter band nearby can outweigh that state.", "The rest of the states lies in shells that aren't named, such as most elements' outer s, or in no orbital, as between the atoms. Most metals' empty p shells aren't projected on, so their neighbours' counts and shares take in part of that weight.", "The d shell of Y is wide enough to take in part of the neighbours' states, so its weight in the filled states can be too high.", "The remaining notes are on the crystal's structure and ground state.", "The gap in r²SCAN is typically 20 to 30% too narrow, by our tests."], "structure": {"cell": {"a": 6.061, "b": 6.916, "c": 10.669}, "sites": [["Y", "4c", 0.1141, 0.25, 0], ["Y", "4d", 0.348, 0.529, 0.25], ["Si", "4c", 0.6192, 0.25, 0], ["O", "8e", 0.2184, 0.5679, 0.0289], ["O", "8e", 0.4575, 0.2383, 0.6218], ["S", "4d", 0.0353, 0.8278, 0.25]], "relaxed_in": "r²SCAN", "starting_structure": "a guess, made by putting other elements into another crystal's structure, and relaxing or resizing it with learned potentials"}, "values": {"filled_shells": {"Y 4d": {"electrons_per_atom": 1.3, "centre_eV": -4.79, "lower_mark_eV": -8.6, "upper_mark_eV": -2.0}, "Si 3p": {"electrons_per_atom": 0.9, "centre_eV": -6.83, "lower_mark_eV": -7.5, "upper_mark_eV": -5.5}, "O 2p": {"electrons_per_atom": 5.0, "centre_eV": -5.24, "lower_mark_eV": -7.6, "upper_mark_eV": -3.6}, "S 3p": {"electrons_per_atom": 4.8, "centre_eV": -2.0, "lower_mark_eV": -3.4, "upper_mark_eV": -0.7}}, "shares_within_0.3_eV_of_the_valence_band_top_percent": {"S 3p": 90, "Y 4d": 5, "O 2p": 2, "the rest": 2}, "shares_within_0.3_eV_of_the_conduction_band_bottom_percent": {"Y 4d": 83, "O 2p": 4, "S 3p": 1, "Si 3p": 1, "the rest": 11}, "shares_of_the_highest_filled_state_percent": {"S 3p": 93, "Y 4d": 3, "O 2p": 2, "the rest": 2}, "shares_of_the_lowest_empty_state_percent": {"Y 4d": 74, "O 2p": 2, "Si 3p": 1, "S 3p": 1, "the rest": 22}}, "ground_state": {"method": "r²SCAN", "program": "our DFT code", "energy_above_hull_meV_per_atom": 0, "magnetic_order": "none"}, "run_times": {"this_property": ["Our DFT code, r²SCAN single point with density of states (32 atoms, 48 k-points, 432-point k-mesh for the density of states): 47 s on 16 vCPUs (AMD EPYC)."]}}